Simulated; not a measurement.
{"material": "amorphous As₄₃Si₈Se₂₆.₉S₂₂.₁", "family": "chalcogenide glasses", "design": {"Ge": 0, "As": 43, "Sb": 0, "Si": 8, "Ga": 0, "chalcogens": {"Se": 55, "S": 45}}, "nominal_atomic_percent": {"As": 43, "Si": 8, "Se": 26.95, "S": 22.05}, "method": "One small cell of this glass, which a learned potential quenched from the melt. r²SCAN-D3 in the DFT code relaxed the atoms without spin, in a cell whose volume the potential had set, and HSE06 was run on the result. A gap lies between a cell's highest filled and lowest empty levels at Γ. The gap without tail states leaves about four orbitals per hundred atoms out of each band. The formation energy is from the elements' crystals, with no correction. The quench is many orders of magnitude faster than any real melt's, and the glass has no hydrogen or pores, so a deposited film may be denser or lighter. This composition may crystallise or unmix when it is really melted. In tests r²SCAN-D3 lowered the potential's resting cells by 20 to 75 meV/atom, so the potential's structures are approximate.", "check_against_measurements": "None of these values has been checked against measurements.", "atoms_in_the_cell": {"As": 34, "S": 18, "Se": 22, "Si": 6}, "shows_crystalline_order": false, "formation_energy_ev_per_atom": -0.144, "r2scan_gap_ev": 1.343, "r2scan_gap_without_tail_states_ev": 1.909, "hse06_gap_ev": 1.747, "hse06_gap_without_tail_states_ev": 2.412, "relaxation": {"converged": true, "steps": 21, "energy_change_ev": -1.945, "largest_force_left_ev_per_angstrom": 0.027}, "structure_from_the_learned_potential": {"cubic_cell_side_angstrom": 13.315, "positions_angstrom": {"As": [[0.762, 0.773, 4.731], [5.012, 7.936, 0.373], [6.271, 7.601, 11.543], [3.707, 7.859, 9.723], [0.243, 12.13, 0.136], [2.432, 4.068, 5.399], [2.701, 12.624, 0.467], [5.97, 0.048, 2.151], [12.606, 8.1, 5.018], [13.07, 6.29, 6.67], [10.547, 5.891, 0.8], [11.433, 11.381, 4.991], [9.952, 7.326, 2.792], [6.831, 12.404, 5.202], [13.228, 12.353, 10.908], [8.111, 3.428, 8.682], [9.586, 11.01, 6.548], [3.335, 13.156, 11.382], [3.84, 1.557, 6.669], [8.143, 10.302, 4.641], [11.294, 1.858, 9.412], [5.048, 5.504, 0.904], [0.079, 7.432, 8.814], [12.055, 9.514, 8.663], [12.993, 6.344, 0.887], [10.886, 5.403, 7.5], [2.591, 9.292, 3.319], [10.14, 8.709, 7.27], [7.583, 5.447, 11.817], [3.156, 7.45, 6.466], [9.781, 11.215, 2.989], [0.654, 2.421, 0.219], [0.042, 4.109, 2.013], [0.298, 10.258, 5.801]], "S": [[8.791, 12.263, 11.29], [9.468, 6.05, 10.638], [1.999, 11.647, 10.386], [7.743, 1.201, 8.959], [1.983, 8.626, 8.173], [1.066, 10.909, 3.759], [2.954, 3.467, 7.524], [10.101, 2.306, 11.342], [0.161, 5.826, 12.058], [7.842, 4.234, 3.295], [7.608, 6.601, 5.517], [6.848, 1.296, 12.356], [8.403, 8.766, 8.73], [10.339, 4.087, 5.689], [2.949, 4.8, 0.376], [3.739, 2.42, 4.559], [2.989, 5.763, 10.251], [7.753, 7.617, 2.143]], "Se": [[5.151, 11.57, 11.06], [7.819, 0.586, 3.621], [12.426, 0.718, 0.982], [1.195, 7.33, 3.74], [11.764, 0.379, 5.344], [6.874, 3.278, 6.616], [11.007, 3.777, 1.865], [8.084, 8.981, 12.272], [2.757, 8.304, 12.896], [1.906, 0.06, 6.73], [4.842, 12.091, 3.859], [10.901, 9.358, 1.91], [5.085, 7.255, 7.863], [11.319, 9.186, 10.94], [3.857, 9.456, 5.37], [0.156, 1.368, 10.382], [4.717, 6.023, 3.259], [2.643, 1.538, 1.3], [6.878, 11.425, 0.981], [0.233, 3.08, 5.227], [6.36, 4.315, 10.088], [12.257, 4.021, 8.913]], "Si": [[8.278, 4.559, 5.368], [8.452, 1.018, 10.947], [6.881, 12.464, 12.261], [6.974, 6.177, 3.502], [9.327, 8.178, 10.554], [2.267, 6.173, 12.212]]}}, "structure_relaxed_by_dft": {"cubic_cell_side_angstrom": 13.315, "positions_angstrom": {"As": [[0.64, 0.597, 4.807], [5.059, 7.9, 0.303], [6.167, 7.443, 11.428], [3.932, 7.776, 9.611], [13.28, 12.334, 0.07], [2.517, 3.55, 6.154], [2.438, 12.505, 0.528], [5.941, 0.524, 2.714], [12.968, 7.532, 4.582], [0.02, 6.276, 6.716], [10.814, 5.555, 1.014], [11.324, 11.286, 4.215], [9.981, 7.378, 2.562], [6.797, 11.802, 5.268], [13.102, 12.698, 10.896], [8.253, 3.407, 8.668], [9.59, 10.891, 5.905], [3.096, 0.073, 11.611], [3.588, 0.637, 6.947], [8.099, 9.983, 4.13], [11.256, 2.224, 9.491], [5.133, 5.431, 0.749], [0.08, 7.825, 8.729], [12.003, 9.86, 8.349], [13.176, 6.303, 1.005], [11.011, 5.678, 7.569], [2.934, 9.111, 3.147], [10.292, 8.741, 6.915], [7.834, 5.536, 11.751], [2.648, 7.979, 6.365], [9.472, 11.255, 2.489], [0.843, 2.453, 0.375], [0.513, 4.185, 2.201], [0.528, 9.586, 5.595]], "S": [[8.6, 12.58, 11.75], [9.692, 6.57, 10.967], [1.838, 11.944, 10.407], [7.78, 1.239, 9.151], [2.002, 8.984, 8.443], [1.181, 10.422, 3.614], [2.986, 2.523, 8.107], [10.008, 2.645, 11.44], [0.189, 5.89, 12.105], [8.167, 3.951, 3.404], [7.658, 6.531, 5.338], [6.768, 1.825, 12.533], [8.454, 8.645, 8.232], [10.432, 4.197, 5.964], [3.041, 4.773, 0.279], [3.59, 1.868, 5.038], [2.994, 5.783, 10.208], [7.776, 7.11, 1.807]], "Se": [[5.097, 12.127, 11.026], [7.846, 0.38, 4.199], [12.373, 0.978, 1.014], [1.863, 6.946, 3.679], [11.578, 0.188, 5.125], [6.957, 3.226, 6.67], [11.487, 3.98, 2.723], [7.533, 9.371, 11.554], [2.809, 8.294, 12.879], [1.44, 12.811, 6.801], [4.697, 12.287, 4.093], [10.465, 9.336, 1.294], [4.828, 7.061, 7.622], [10.996, 9.824, 10.538], [4.244, 9.272, 5.176], [0.062, 1.728, 10.51], [4.901, 5.565, 3.163], [2.589, 1.285, 1.628], [6.141, 11.992, 1.146], [0.239, 2.841, 5.621], [6.628, 4.733, 9.814], [12.284, 4.349, 9.168]], "Si": [[8.376, 4.511, 5.464], [8.378, 1.314, 11.181], [6.625, 12.998, 12.501], [7.148, 5.847, 3.377], [9.176, 8.51, 10.23], [2.277, 6.196, 12.162]]}}, "run_times": ["a learned potential's quench at 0.5 K/ps in LAMMPS, 4 melts to a run, 4 runs (400 to 401 atoms): 7,707 to 7,886 s each on 4 vCPUs (AMD EPYC).", "a learned potential's quench of 6 small cells in LAMMPS (78 atoms): 260 s on 4 vCPUs (AMD EPYC).", "r²SCAN-D3 relaxation, 6 runs (78 to 80 atoms): 137 to 705 s each on 16 vCPUs (AMD EPYC, Intel Xeon).", "r²SCAN-D3 single point, 6 runs (78 to 80 atoms): 8 to 18 s each on 16 vCPUs (AMD EPYC, Intel Xeon).", "HSE06 single point, 6 runs (78 to 80 atoms): 29 to 44 s each on 16 vCPUs (AMD EPYC, Intel Xeon)."]}